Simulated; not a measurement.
{"formula": "FrRb3I4", "space_group": "Cmmm", "property": "effective masses", "method": {"name": "r²SCAN+rVV10 without spin–orbit coupling or phonons, as the bare bands' conductivity masses, averaged over each edge's carriers at 300 K", "program": "The DFT code and BoltzTraP2 26.3.1", "known_error": "In our tests against HSE06 with spin–orbit coupling, r²SCAN's mean masses were 8% off for the electrons of 12 semiconductors and 13% off for the holes of nine, which were mostly too light."}, "notes": ["A carrier's mass is the harmonic mean over directions.", "The distance to the next band is the least at one k-point, among the states within 0.1 eV of the edge.", "Spin–orbit coupling on its heavy atoms can change the masses markedly.", "The remaining notes are on the crystal's structure and ground state.", "Nearly all the compounds of Fr from which the hull is built are copies of like elements' compounds, so a missing competing phase is likelier than usual.", "The gap of a halide in r²SCAN+rVV10 is typically 25 to 35% too narrow, by our tests.", "With spin–orbit coupling a gap in r²SCAN+rVV10 is usually too narrow, so it needn't be nearer the real one than the gap without."], "structure": {"cell": {"a": 10.558, "b": 14.886, "c": 5.246}, "sites": [["Fr", "2a", 0, 0, 0], ["Rb", "2b", 0.5, 0, 0], ["Rb", "4f", 0.25, 0.25, 0.5], ["I", "4h", 0.2643, 0, 0.5], ["I", "4i", 0, 0.257, 0]], "relaxed_in": "r²SCAN+rVV10", "starting_structure": "a guess, made by putting other elements into another crystal's structure, with its cell estimated from like compounds, by learned potentials and a fit to DFT's volumes"}, "values": {"electron_mass_mₑ": 0.34, "electron_density_of_states_mass_mₑ": 0.34, "effective_density_of_conduction_states_at_300_K_per_cm3": 4.9e+18, "conduction_bottom_at": "Γ", "distance_to_the_next_conduction_band_eV": 0.62, "hole_mass_mₑ": 2.6, "hole_masses_by_direction_mₑ": {"along a": 2.3, "along c": 2.3, "along b": 3.8}, "hole_density_of_states_mass_mₑ": 4.5, "effective_density_of_valence_states_at_300_K_per_cm3": 2.4e+20, "valence_top_at": "Γ", "distance_to_the_next_valence_band_eV": 0.0}, "ground_state": {"method": "r²SCAN+rVV10", "program": "dft", "energy_above_hull_meV_per_atom": 21, "magnetic_order": "none"}, "run_times": {"this_property": ["r²SCAN+rVV10 single point with band energies (8 atoms, 32 k-points, bands at 30 k-points): 42 s on 4 vCPUs (Intel Xeon).", "r²SCAN+rVV10 single point with band energies, 5 runs (8 atoms, 32 k-points): from 17 s (bands at 56 k-points) to 46 s (bands at 255 k-points) on 16 vCPUs (Intel Xeon), summing to 2.9 min.", "BoltzTraP2, band interpolation and Boltzmann transport (8 atoms, 10 bands, 473 irreducible k-points): 12 s on 4 vCPUs (Intel Xeon).", "Together these used 50 vCPU-minutes."]}}